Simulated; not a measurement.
{"series": "Wet etching by NH₂O⁻, with 3 further water molecules: Si–SiH₃, with H or F on the centre", "what_changes": "the number of F groups on the centre", "about": "These values are gathered from the members' own records, and the series may have further members that aren't given here. A pair of members is compared in the methods that have both. The methods disagree on it if two put it in opposite orders, each by more than any stated margin, and it's otherwise too close to tell if one is within that margin. Signs are counted likewise. A percentage is null where the mean size is within the margin. Agreement between methods doesn't show that they're right.", "quantities": [{"quantity": "the free-energy barrier at 25 °C, in kJ/mol, as the largest rise from the separate reactants, their complex or an intermediate", "methods_and_checks": ["Each cluster is a free molecule, whose name gives the bond that breaks after a dash, or as atoms 1 and 2 of its SMILES, and one step's rate isn't a film's etch rate. The functionals' values are def2-TZVPD single points by PySCF 2.15.1, in SMD water unless another continuum is named, on B3LYP-D4's structures, which a learned potential proposed, and with B3LYP-D4's vibrations. Any CCSD(T) is Psi4 1.11's DLPNO, with MP2's correction to the basis limit and ωB97M-V's solvation. The separate reactants are the cluster alone, and the etchant with its waters, each at 1 mol/L but for water, which is pure. Every method's barrier is along the path whose top is the lowest found by ωB97M-V, though it may start from a minimum beside that path, and every method's highest free energy is on that same path, which needn't be the lowest by the other methods. These calculations missed their check against measurements. ωB97M-V's barriers are 13 kJ/mol (17%) off on average for molecules in water, and order 49 of 53 clearly different pairs rightly, but its differences are about as far off as the measured ones are large. Against films' etch rates it's 27 kJ/mol (30%) off for Si, Ge and their compounds, and 44 (54%) too low for metals' oxides. It orders only 24 of 35 clear pairs of films rightly, and wrongly makes nitride faster than silica in dilute HF, and Ge slower than Si in H₂O₂."], "members": [{"member": "SiH₃–SiH₃", "note": "Associative. Its record lists a doubt.", "ωB97M-V": 46.7, "PBE0-D3(BJ)": 58.6, "r²SCAN-D4": 58.4, "LC-ωPBE-D3(BJ)": 68.8, "CCSD(T)": 58.2}, {"member": "SiH₂F–SiH₃", "note": "Associative. Its record lists a doubt.", "ωB97M-V": 75.8, "PBE0-D3(BJ)": 71.8, "r²SCAN-D4": 70.5, "LC-ωPBE-D3(BJ)": 74.1, "CCSD(T)": 76.3}, {"member": "SiHF₂–SiH₃", "note": "Associative.", "ωB97M-V": 48.8, "PBE0-D3(BJ)": 50.6, "r²SCAN-D4": 47.4, "LC-ωPBE-D3(BJ)": 57.8, "CCSD(T)": 59.0}, {"member": "SiF₃–SiH₃", "note": "Associative. Its record lists a doubt.", "ωB97M-V": 46.3, "PBE0-D3(BJ)": 48.4, "r²SCAN-D4": 45.1, "LC-ωPBE-D3(BJ)": 57.0, "CCSD(T)": 52.7}]}, {"quantity": "the path's highest free energy above the separate reactants at 25 °C, in kJ/mol", "methods_and_checks": ["Each cluster is a free molecule, whose name gives the bond that breaks after a dash, or as atoms 1 and 2 of its SMILES, and one step's rate isn't a film's etch rate. The functionals' values are def2-TZVPD single points by PySCF 2.15.1, in SMD water unless another continuum is named, on B3LYP-D4's structures, which a learned potential proposed, and with B3LYP-D4's vibrations. Any CCSD(T) is Psi4 1.11's DLPNO, with MP2's correction to the basis limit and ωB97M-V's solvation. The separate reactants are the cluster alone, and the etchant with its waters, each at 1 mol/L but for water, which is pure. Every method's barrier is along the path whose top is the lowest found by ωB97M-V, though it may start from a minimum beside that path, and every method's highest free energy is on that same path, which needn't be the lowest by the other methods. These calculations missed their check against measurements. ωB97M-V's barriers are 13 kJ/mol (17%) off on average for molecules in water, and order 49 of 53 clearly different pairs rightly, but its differences are about as far off as the measured ones are large. Against films' etch rates it's 27 kJ/mol (30%) off for Si, Ge and their compounds, and 44 (54%) too low for metals' oxides. It orders only 24 of 35 clear pairs of films rightly, and wrongly makes nitride faster than silica in dilute HF, and Ge slower than Si in H₂O₂."], "members": [{"member": "SiH₃–SiH₃", "PBE0-D3(BJ)": 58.6, "r²SCAN-D4": 58.4, "LC-ωPBE-D3(BJ)": 68.8, "CCSD(T)": 58.2, "ωB97M-V in C-PCM": 43.3}, {"member": "SiH₂F–SiH₃", "PBE0-D3(BJ)": 36.5, "r²SCAN-D4": 34.7, "LC-ωPBE-D3(BJ)": 37.7, "CCSD(T)": 42.6, "ωB97M-V in C-PCM": 38.2}, {"member": "SiHF₂–SiH₃", "PBE0-D3(BJ)": 32.7, "LC-ωPBE-D3(BJ)": 33.6, "CCSD(T)": 34.9}, {"member": "SiF₃–SiH₃", "PBE0-D3(BJ)": 48.4, "r²SCAN-D4": 45.1, "LC-ωPBE-D3(BJ)": 49.0, "CCSD(T)": 51.4, "ωB97M-V in C-PCM": 51.7}]}]}